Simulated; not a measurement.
{"formula": "MgV2O6", "space_group": "C2/c", "property": "effective masses", "method": {"name": "r²SCAN without spin–orbit coupling or phonons, as the bare bands' conductivity masses, averaged over each edge's carriers at 300 K", "program": "The DFT code and BoltzTraP2 26.3.1"}, "notes": ["A carrier's mass is the harmonic mean over directions.", "The distance to the next band is the least at one k-point, among the states within 0.1 eV of the edge.", "Coordinates of k are in the reciprocal axes of the conventional cell.", "The remaining notes are on the crystal's structure and ground state.", "In our tests on thirteen oxides of pentavalent V, the gap in r²SCAN was from 13% narrower than the measured one to 30% wider, and more often wider."], "caution": "Some of these results are doubtful; see the notes after them.", "values": {"electron_mass_mₑ": 5.9, "electron_masses_by_direction_mₑ": {"along c": 2.7, "along b": 10, "normal to the bc plane": 30}, "electron_density_of_states_mass_mₑ": 11, "effective_density_of_conduction_states_at_300_K_per_cm3": 9.5e+20, "conduction_bottom_at": "near k = (0.14, 0, 0.43)", "distance_to_the_next_conduction_band_eV": 0.0, "hole_mass_mₑ": 2.9, "hole_masses_by_direction_mₑ": {"at 2° from the normal to the bc plane": 1.9, "along b": 2.2, "at 2° from c": 21}, "hole_density_of_states_mass_mₑ": 4.3, "effective_density_of_valence_states_at_300_K_per_cm3": 2.3e+20, "valence_top_at": "Γ", "distance_to_the_next_valence_band_eV": 0.04}, "structure": {"cell": {"a": 10.004, "b": 8.972, "c": 5.789, "beta": 110.86}, "sites": [["Mg", "4e", 0, 0.0859, 0.25], ["V", "8f", 0.2037, 0.4102, 0.2461], ["O", "8f", 0.117, 0.0781, 0.6381], ["O", "8f", 0.1387, 0.4915, 0.9492], ["O", "8f", 0.1484, 0.2371, 0.2272]], "relaxed_in": "r²SCAN", "starting_structure": "a guess, made by putting other elements into another crystal's structure, and relaxing or resizing it with learned potentials"}, "ground_state": {"method": "r²SCAN", "program": "dft", "energy_above_hull_meV_per_atom": 0, "magnetic_order": "none"}, "notes_on_the_results": {"on_the_method": {"known_error": "We have no test on bands as narrow as its electrons', whose masses depend strongly on the functional, and whose real carriers often hop as small polarons, while in our tests the holes' masses of nine semiconductors were 13% off HSE06's."}}, "run_times": {"this_property": ["r²SCAN single point with band energies, 5 runs (18 atoms, 36 k-points): from 7 s (bands at 66 k-points) to 14 s (bands at 320 k-points) on 16 vCPUs, summing to 54 s.", "r²SCAN single point with band energies (18 atoms, 36 k-points, bands at 1 k-point): 17 s on 4 vCPUs (Intel Xeon).", "BoltzTraP2, band interpolation and Boltzmann transport (18 atoms, 10 bands, 522 irreducible k-points): 13 s on 4 vCPUs (AMD EPYC).", "Together these used 16 vCPU-minutes."]}}